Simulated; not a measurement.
{"property": "binding of a point defect to a dislocation", "host": "Zr", "host_structure": "hcp", "dislocation": "prismatic ⟨a⟩ edge dislocation", "burgers_vector": "1/3⟨11-20⟩, 3.18 Å long", "line": "[0001]", "glide_plane": "{1-100}", "defect": "Bi in place of Zr", "series": ["Substitutes for Zr, and its vacancy, at the prismatic ⟨a⟩ edge dislocation in Zr, by defect", "Bi in place of Zr at the dislocations of Zr, by dislocation", "Substitutional Bi at the prismatic ⟨a⟩ edge dislocation in hcp elements, by host"], "definition": "The defect's energy in the perfect crystal less that at its best place found at the core, each over the same cell without it, so that a positive value means attraction. The defect is defined by the atoms added and removed, and may take any shape.", "cell": "A periodic cell of 648 atoms, 10.2 Å long along the line, has two straight dislocations of opposite sign. Each lies 25 Å from the nearest other, and the cell was strained to cancel its mean normal stresses across the line, which leaves shear stresses of up to 0.1 GPa. Like dislocations repeat every 43 Å on a glide plane, which makes a split or spread core narrower than a lone one. One dislocation takes the defect.", "method": "Plane-wave PAW DFT in our DFT code, at 0 K, with no vibrations or spin–orbit coupling. Every run has a cutoff of 330 eV (the middle of its fade, and below the program's default for many elements) and Gaussian smearing of 0.25 eV. PBEsol relaxed the structures, at its own lattice. The values in r²SCAN and RPBE are single points on those, scaled to each one's own volume. Each supercell's energy follows our DFT code's search for lower electronic states, magnetic ones included. The reference is a perfect supercell of 256 atoms with the same length along the line. Forces are under 0.02 eV/Å, with the atoms over 13 Å across the line from the defect held, on a 1×1×2 k-mesh that is shifted by a quarter step. Half-shifted meshes of 2×2×6 and 3×3×6 in the two cells, run from the same moments with no new search, change PBEsol's binding by +0.01 eV, which is added to each method's value. They also decide between places within 0.08 eV.", "search": "At the core the learned potential PET-MAD made 47 relaxations, from unlike sites and from random leaps. DFT relaxed 4 structures: the lowest of those and some sites picked for their strain or bonding. The perfect crystal was searched likewise, with 1 in DFT.", "known_errors": "This kind of calculation narrowly missed its check against measurements. r²SCAN gave 9 of 13 bindings within a factor of 1.5 (median error 18%), while H in Al, N in Fe, O in Ta and Ag in Al were 36 to 70% too weak. Differences between like cases had 13 of 16 signs right, but a median error of 53%, where 50% was allowed. That covers only the hosts Al, Fe, Ni, Cu, Ag, Ta and W. In a test with embedded-atom potentials, this cell bound a vacancy 27% more strongly in Mg and 57% more strongly in Zr than a cell over twice as wide. In 5 DFT repeats, a line at least half as long again changed the binding by 0.015 eV (3%) on average. In 11 random cases, a search twice as wide and from another seed changed none by over 0.03 eV (3%). On nine bindings in Al, Cu, Mo and W, eight of them in smaller cells, r²SCAN in VASP differed by 0.012 eV (2%) on average, and by at most 0.035 eV (9%). On 27 in Al, Nb and Ta it differed by 0.029 eV (4%) on average, and most for Fe, whose moments differed too: by 0.12 eV (14%) in Ta, and by 0.23 eV in Nb, where our DFT code found no binding. In 58 tests of r²SCAN, PBEsol and RPBE on small cells, these settings gave forces within 0.5% of those at 600 eV with the default cores.", "binding_energy_eV": {"PBEsol": 0.32, "r²SCAN": 0.5, "RPBE": 0.45}, "agreement": "All find attraction. They span 0.18 eV, or 43% of their mean size.", "by_place": {"about": "PBEsol's binding at each unlike place that it relaxed, on the relaxations' mesh, plus the finer meshes' change of the best place's binding. So the other rows can be 0.1 eV off.", "columns": ["x from the core's middle (Å)", "y", "the clean site's volume (% over the crystal's)", "nearest atoms", "binding (eV)"], "rows": [[1.0, -1.4, -4.2, "11 Zr at 2.90–3.26 Å", 0.32], [3.9, -1.2, -3.3, "11 Zr at 2.93–3.31 Å", 0.25], [19.2, 3.0, 0.0, "12 Zr at 3.12–3.24 Å", 0.09, "between the dislocations"], [1.1, 1.5, 9.0, "13 Zr at 3.07–3.47 Å", -0.38]]}, "structures_in_PBEsol": {"about": "Of the main states. Atoms are given in Å from the guest, with z along the line, and at the core y normal to {1-100}. The crystal's nearest neighbours are 3.17 Å apart. A Löwdin charge depends on its basis, and suits only a comparison of the two places.", "clean_core": {"atoms_unlike_the_crystal's_by_common_neighbour_analysis_in_5.12_ang_of_line": {"other": 16}}, "at_the_core": {"ang_from_the_core's_middle": 1.7, "side": "the extra half-plane's (compressed)", "clean_site's_Voronoi_volume_percent_over_the_crystal's": -4.2, "nearest_atoms": "11 Zr at 2.90–3.26 Å", "ang_off_its_site": 0.14, "host_atoms_that_moved_over_0.3_bonds": 0, "Lowdin_charge_e": -0.17, "moment_added_to_the_cell_muB": 0.0, "atoms": ["Bi 0.00 0.00 0.00", "Zr -2.90 -0.14 0.00", "Zr 2.91 -0.09 0.00", "Zr 0.13 2.97 0.00", "Zr 0.02 -1.70 -2.56", "Zr 0.02 -1.70 2.56", "Zr -1.48 -2.89 0.00", "Zr 1.54 -2.87 0.00", "Zr -1.50 1.16 -2.65", "Zr -1.50 1.16 2.65", "Zr 1.48 1.18 -2.66", "Zr 1.48 1.18 2.66", "Zr -3.02 -1.75 2.58", "Zr -3.02 -1.75 -2.58", "Zr 3.05 -1.76 2.58", "Zr 3.05 -1.76 -2.59", "Zr -3.26 2.92 0.00", "Zr 3.48 2.93 0.00"]}, "in_the_perfect_crystal": {"nearest_atoms": "12 Zr at 3.16–3.17 Å", "ang_off_its_site": 0.0, "host_atoms_that_moved_over_0.3_bonds": 0, "Lowdin_charge_e": -0.16, "moment_added_to_the_cell_muB": 0.0, "atoms": ["Bi 0.00 0.00 0.00", "Zr -1.59 -0.92 2.57", "Zr -1.59 -0.92 -2.58", "Zr 1.59 -0.92 -2.58", "Zr 0.00 1.83 -2.58", "Zr 0.00 1.83 2.58", "Zr 1.59 -0.92 2.58", "Zr -1.61 2.73 0.00", "Zr -1.56 -2.76 0.00", "Zr 3.17 0.03 0.00", "Zr -3.17 0.03 0.00", "Zr 1.56 -2.76 0.00", "Zr 1.61 2.73 0.00", "Zr 3.22 1.86 2.59", "Zr 0.00 -3.72 -2.59", "Zr -3.22 1.86 -2.59", "Zr 3.22 1.86 -2.59", "Zr -3.22 1.86 2.59", "Zr 0.00 -3.72 2.59"]}}, "run_times": ["PBEsol relaxation of the host alone in the dipole's cell, with a search for lower electronic states, in our DFT code (648 atoms): 279 s on one H100.", "a search of a defect's sites and shapes, with the learned potential PET-MAD, 2 runs (256 to 648 atoms): 87 to 137 s each on 16 vCPUs (AMD EPYC).", "PBEsol relaxation of the defect in the dipole's cell, with a search for lower electronic states, in our DFT code, 4 runs (648 atoms): 208 to 213 s each on one H100.", "PBEsol single point of the host alone in the dipole's cell, on a finer mesh, in our DFT code (648 atoms): 116 s on one H100.", "PBEsol single point of the defect in the dipole's cell, on a finer mesh, in our DFT code, 2 runs (648 atoms): 157 to 159 s each on one H100.", "r²SCAN single point of the defect in the dipole's cell, with a search for lower electronic states, in our DFT code (648 atoms): 462 s on one H100.", "r²SCAN single point of the host alone in the dipole's cell, with a search for lower electronic states, in our DFT code (648 atoms): 447 s on one H100.", "RPBE single point of the defect in the dipole's cell, with a search for lower electronic states, in our DFT code (648 atoms): 195 s on one H100.", "RPBE single point of the host alone in the dipole's cell, with a search for lower electronic states, in our DFT code (648 atoms): 210 s on one H100.", "PBEsol relaxation of the host alone in the perfect supercell, with a search for lower electronic states, in our DFT code (256 atoms): 39 s on one H100.", "PBEsol relaxation of the defect in the perfect supercell, with a search for lower electronic states, in our DFT code (256 atoms): 41 s on one H100.", "PBEsol single point of the host alone in the perfect supercell, on a finer mesh, in our DFT code (256 atoms): 26 s on one H100.", "PBEsol single point of the defect in the perfect supercell, on a finer mesh, in our DFT code (256 atoms): 30 s on one H100.", "r²SCAN single point of the defect in the perfect supercell, with a search for lower electronic states, in our DFT code (256 atoms): 69 s on one H100.", "r²SCAN single point of the host alone in the perfect supercell, with a search for lower electronic states, in our DFT code (256 atoms): 64 s on one H100.", "RPBE single point of the defect in the perfect supercell, with a search for lower electronic states, in our DFT code (256 atoms): 39 s on one H100.", "RPBE single point of the host alone in the perfect supercell, with a search for lower electronic states, in our DFT code (256 atoms): 40 s on one H100."]}